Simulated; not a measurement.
{"material": "ScPd3", "structure_type": "space group Pm-3m", "space_group": "Pm-3m (221)", "method": "Plane-wave PAW DFT, on a perfect, fully ordered crystal. r²SCAN, PBEsol and RPBE each relaxed it at 0 K within its space group, and searched its primitive cell for a lower electronic or magnetic state. Each keeps its own lattice. The main method is r²SCAN, whose lattice and moments any further method takes, with no such search. Spin–orbit coupling is left out unless it's named. The values are thermal means at 295 K over the interpolated bands' Fermi surface, of both spins. ρλ is the resistivity times the mean free path if every state has the same path, and at equal specularity and reflection a lower one usually means that walls and grain boundaries cost less. Its mean is that of the mean conductivity. The ballistic conductance is per area of the named plane. Sheets are counted in the double-zone scheme where the space group sticks bands together. These values have no lab check of their own.", "conventional_cell_by_method": {"r²SCAN": {"a_A": 3.9737}, "PBEsol": {"a_A": 3.9422}, "RPBE": {"a_A": 4.0452}}, "primitive_cell_in_r²SCAN": {"vectors_A": [[3.9737, 0.0, 0.0], [0.0, 3.9737, 0.0], [0.0, 0.0, 3.9737]], "fractional_sites": [["Sc", 0.0, 0.0, 0.0], ["Pd", 0.0, 0.5, 0.5], ["Pd", 0.5, 0.0, 0.5], ["Pd", 0.5, 0.5, 0.0]]}, "by_method": {"r²SCAN": {"rho_lambda_1e-16_ohm_m2": 12.0, "ballistic_conductance_1e15_S_m2": {"(001)": 0.581, "(110)": 0.629, "(111)": 0.66, "mean over all planes": 0.628}, "area_of_both_spins_per_A2": 25.6, "mean_speed_1e5_m_s": 5.86, "states_per_eV_and_atom": 0.617}, "PBEsol": {"rho_lambda_1e-16_ohm_m2": 11.2, "ballistic_conductance_1e15_S_m2": {"(001)": 0.614, "(110)": 0.672, "(111)": 0.707, "mean over all planes": 0.67}, "area_of_both_spins_per_A2": 27.3, "mean_speed_1e5_m_s": 5.29, "states_per_eV_and_atom": 0.68}, "RPBE": {"rho_lambda_1e-16_ohm_m2": 12.4, "ballistic_conductance_1e15_S_m2": {"(001)": 0.562, "(110)": 0.608, "(111)": 0.639, "mean over all planes": 0.607}, "area_of_both_spins_per_A2": 24.7, "mean_speed_1e5_m_s": 5.37, "states_per_eV_and_atom": 0.694}, "r²SCAN with spin–orbit coupling": {"rho_lambda_1e-16_ohm_m2": 12.1, "ballistic_conductance_1e15_S_m2": {"(001)": 0.576, "(110)": 0.619, "(111)": 0.649, "mean over all planes": 0.618}, "area_of_both_spins_per_A2": 25.2, "mean_speed_1e5_m_s": 5.63, "states_per_eV_and_atom": 0.612}, "LAK": {"rho_lambda_1e-16_ohm_m2": 13.6, "ballistic_conductance_1e15_S_m2": {"(001)": 0.514, "(110)": 0.552, "(111)": 0.583, "mean over all planes": 0.553}, "area_of_both_spins_per_A2": 22.5, "mean_speed_1e5_m_s": 6.63, "states_per_eV_and_atom": 0.473}, "TASK": {"rho_lambda_1e-16_ohm_m2": 13.3, "ballistic_conductance_1e15_S_m2": {"(001)": 0.525, "(110)": 0.562, "(111)": 0.591, "mean over all planes": 0.562}, "area_of_both_spins_per_A2": 22.9, "mean_speed_1e5_m_s": 6.84, "states_per_eV_and_atom": 0.481}, "HSE06": {"rho_lambda_1e-16_ohm_m2": 15.0, "ballistic_conductance_1e15_S_m2": {"(001)": 0.473, "(110)": 0.5, "(111)": 0.528, "mean over all planes": 0.501}, "area_of_both_spins_per_A2": 20.4, "mean_speed_1e5_m_s": 8.28, "states_per_eV_and_atom": 0.258}}, "mean_rho_lambda": {"range_across_methods_as_percent_of_their_mean": 29.0, "over_copper's_in_the_same_functional": {"r²SCAN": 1.82, "PBEsol": 1.72, "RPBE": 1.79, "r²SCAN with spin–orbit coupling": 1.84, "LAK": 2.06, "TASK": 2.03, "HSE06": 2.27}}, "sheets_in_r²SCAN_at_0_K_with_at_least_1_percent_of_the_area": [{"copies": 1, "form": "open", "percent_of_the_area": 78.0, "mean_speed_1e5_m_s": 6.1}, {"copies": 1, "form": "closed, around holes", "percent_of_the_area": 15.0, "mean_speed_1e5_m_s": 2.89}, {"copies": 1, "form": "closed, around holes", "percent_of_the_area": 5.7, "mean_speed_1e5_m_s": 9.55}], "percent_of_the_projected_states_within_0.1_eV_of_the_Fermi_level_in_r²SCAN": {"Sc s": 10, "Sc d": 15, "Pd s": 7, "Pd p": 4, "Pd d": 64}, "run_times": ["r²SCAN relaxation of the crystal, with a search for lower electronic states, in the DFT code (4 atoms): 29 s on 32 vCPUs (AMD EPYC 9755).", "PBEsol relaxation of the crystal, with a search for lower electronic states, in the DFT code (4 atoms): 62 s on 32 vCPUs (AMD EPYC 9755).", "RPBE relaxation of the crystal, with a search for lower electronic states, in the DFT code (4 atoms): 40 s on 32 vCPUs (Intel Xeon).", "r²SCAN Fermi surface, in the DFT code (4 atoms): 11 s on 16 vCPUs (Intel Xeon 6975P-C).", "PBEsol Fermi surface, in the DFT code (4 atoms): 12 s on 16 vCPUs (Intel Xeon).", "RPBE Fermi surface, in the DFT code (4 atoms): 6 s on 16 vCPUs (AMD EPYC).", "r²SCAN with spin–orbit coupling Fermi surface, in the DFT code (4 atoms): 17 s on 16 vCPUs (Intel Xeon 6975P-C).", "LAK Fermi surface, in the DFT code (4 atoms): 12 s on 16 vCPUs (AMD EPYC 9755).", "TASK Fermi surface, in the DFT code (4 atoms): 9 s on 16 vCPUs (Intel Xeon Platinum 8488C).", "HSE06 Fermi surface, in the DFT code (4 atoms): 16 s on 16 vCPUs (Intel Xeon 6975P-C)."]}